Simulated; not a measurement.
{"material": "I4/mcm BaTe₂(101) on Fm-3m Cs₂SnCl₆(100)", "family": "junctions of semiconductors and insulators", "design": {"substrate": "Cs2SnCl6", "film": "BaTe2", "fit": 1}, "method": "One abrupt interface between two stoichiometric slabs in vacuum, at 0 K, with the film strained to the substrate. Indices are on the axes of each space group's standard setting. Each crystal was relaxed beforehand in r²SCAN+rVV10 in VASP. The learned potential PET-MAD ranked its faces and endings, and with D3 chose the arrangement, and but for magnetic metals and some other magnets set the film's thinning and inner displacements and each slab's far face, which DFT holds as they are. r²SCAN+rVV10 in our DFT code (PAW, 480 eV, dipole correction) relaxed up to 6 Å on each side of the interface, and the same atoms of each slab alone, for up to three pairs of endings. The values are those of the pair with the highest work of separation less the cost of its two cuts, which is the potential's less what the bare slabs gain in DFT. Band edges are those of the unstrained bulk crystals in HSE06, plus any spin–orbit shift from r²SCAN in VASP, lined up by the atoms' potentials in each slab's middle, and followed to the interface along any field there.", "check_against_measurements": {"summary": "The valence offsets were compared with published measurements on 103 pairs, whatever face was measured, and the conduction offsets on 40, many of them derived from measured gaps. They were 0.91 and 0.93 eV off (root mean square). Half of the valence offsets were within 0.38 eV, but 19 missed by over 1 eV, and the worst by 3.9 eV. Sorted afterwards, those with a face that is said to be made neutral by a partly filled plane, or with a warning of a field, did no better than predicting no change, and those with a gap of over 6 eV were about 1.2 eV off. The work and the dipole are unchecked. About a fifth of the library was added after this comparison: most of its magnets, ordered alloys and semimetals, every crystal of over 24 atoms, and those with Pr, Nd or a noble gas.", "properties": {"valence offset": {"bar": "missed, with a mean error in a change of 0.92 eV, against a bar of 0.35 and 1.76 for predicting no change", "least_change_taken_as_resolved": "0.95 eV"}, "conduction offset": {"bar": "missed, with a mean error in a change of 0.70 eV, against a bar of 0.35 and 1.42 for predicting no change", "least_change_taken_as_resolved": "0.95 eV"}}}, "known_limit": "Our DFT code often warns that a k-mesh, which is shifted off Γ, lacks the crystal's symmetry. For 107 bulk crystals with that warning, the HSE06 gaps were within 0.1 eV of VASP's. Its effect on the slabs is untested.", "warnings": ["Nothing tests how far the two crystals would react in time, or whether this interface could be grown. Other faces, endings or oxygen contents can give very different values."], "caution": "Some of these results are doubtful; see the notes after them.", "substrate": {"formula": "Cs2SnCl6", "space_group": "Fm-3m", "lattice_lengths_A": [10.288, 10.288, 10.288], "face": "(100)", "cells_in_the_ending": 1, "outer_planes_before_relaxing": "CsCl, SnCl₄ at 2.6 Å (the cut goes through a plane of Cs₂Cl₂, and leaves it partly filled, with CsCl)", "on_the_relaxed_bare_face": "each element's outermost atom lies at a depth of 0.0 Å for Cl, 0.2 Å for Cs and 2.5 Å for Sn", "hse06_gap_eV": 3.92, "r2scan_rvv10_gap_without_spin_orbit_coupling_eV": 3.06, "spin_orbit_coupling_included": true, "bare_ionisation_energy_eV": 6.61, "bare_electron_affinity_eV": 2.69}, "film": {"formula": "BaTe2", "space_group": "I4/mcm", "lattice_lengths_A": [7.206, 7.206, 8.941], "face": "(101)", "cells_in_the_ending": 1, "outer_planes_before_relaxing": "Te, Ba at 0.6 Å, Te at 1.3 Å, Te at 2.8 Å", "on_the_relaxed_bare_face": "each element's outermost atom lies at a depth of 0.0 Å for Te and 0.5 Å for Ba", "note": "The lattice lengths are the unstrained crystal's, and the bare levels the strained film's.", "hse06_gap_eV": 1.08, "r2scan_rvv10_gap_without_spin_orbit_coupling_eV": 0.75, "spin_orbit_coupling_included": true, "bare_ionisation_energy_eV": 4.21, "bare_electron_affinity_eV": 3.13}, "fit": "4 cells of BaTe₂(101) on 3 of Cs₂SnCl₆(100), with [010] along [011], in 158.8 Å² and 204 atoms; the film is strained by +0.9% and −5.0% in the plane and +1.3% along its normal", "values": {"valence_offset_eV": 3.62, "conduction_offset_eV": 0.78, "work_of_separation_J_per_m2": 0.2, "shortest_distance_across_A": 3.07, "interface_dipole_eV": 1.23, "alignment": "staggered (type II), with the lower conduction edge in Cs₂SnCl₆ and the higher valence edge in BaTe₂"}, "standard_errors": {"valence_offset_eV": 0.2, "conduction_offset_eV": 0.2, "interface_dipole_eV": 0.2}, "definitions": {"valence_offset_eV": "The film's valence edge less the substrate's.", "conduction_offset_eV": "The film's conduction edge less the substrate's.", "work_of_separation_J_per_m2": "The energy to part the interface into two relaxed slabs, with the film still strained.", "shortest_distance_across_A": "The shortest distance between an atom of the substrate and one of the film.", "interface_dipole_eV": "How far joining raises the film's levels against the substrate's, from where a common vacuum level puts them.", "standard_errors": "Rough allowances for tied endings, a field in a slab, charge in r²SCAN's bands or a semimetal's gap on the k-mesh. They aren't statistical, and leave out the method's own error."}, "search": ["the learned potential PET-MAD, with D3's dispersion, relaxed 32 placings, and has a work of separation of 0.23 J/m² for this one", "Cs₂SnCl₆ ends, before relaxing and in one cell of its face, in CsCl, SnCl₄ at 2.6 Å (the cut goes through a plane of Cs₂Cl₂, and leaves it partly filled, with CsCl)", "BaTe₂ ends, before relaxing and in one cell of its face, in Te, Ba at 0.6 Å, Te at 1.3 Å, Te at 2.8 Å"], "other_endings": [], "bonding": "shortest distance across 3.07 Å (Ba–Cl, the film's atom first); contacts within 1.17 times their covalent radii and 0.7 Å of both atoms' shortest: Ba–Cl 2.5 per nm² at 3.07–3.53 Å, Te–Cs 4.4 per nm² at 3.61–4.23 Å", "structure": {"cell_A": [[7.274, 0.0, 0.0], [0.0, 21.823, 0.0], [0.0, 0.0, 57.6]], "symbols": "Cs Cl Sn Cl Cl Cl Cl Cl Cs Cs Cl Sn Cl Cl Cl Cl Cl Cs Cs Cl Sn Cl Cl Cl Cl Cl Cs Cs Cl Sn Cl Cl Cl Cl Cl Cs Cs Cl Sn Cl Cl Cl Cl Cl Cs Cs Cl Sn Cl Cl Cl Cl Cl Cs Cs Cl Sn Cl Cl Cl Cl Cl Cs Cs Cl Sn Cl Cl Cl Cl Cl Cs Cs Cl Sn Cl Cl Cl Cl Cl Cs Cs Cl Sn Cl Cl Cl Cl Cl Cs Cs Cl Sn Cl Cl Cl Cl Cl Cs Cs Cl Sn Cl Cl Cl Cl Cl Cs Te Ba Te Te Ba Te Te Ba Te Te Ba Te Te Ba Te Te Ba Te Te Ba Te Te Ba Te Te Ba Te Te Ba Te Te Ba Te Te Ba Te Te Ba Te Te Ba Te Te Ba Te Te Ba Te Te Ba Te Te Ba Te Te Ba Te Te Ba Te Te Ba Te Te Ba Te Te Ba Te Te Ba Te Te Ba Te Te Ba Te Te Ba Te Te Ba Te Te Ba Te Te Ba Te Te Ba Te Te Ba Te", "substrate_atoms": 108, "positions_from_the_learned_potential_A": [[3.63, 21.82, 7.01], [3.63, 3.63, 6.82], [3.64, 3.63, 9.28], [1.91, 5.37, 9.3], [5.36, 1.9, 9.3], [1.91, 1.9, 9.3], [5.36, 5.36, 9.29], [3.64, 3.64, 11.74], [0.0, 3.64, 11.88], [3.64, 21.82, 11.93], [7.27, 21.82, 12.04], [0.0, 0.0, 14.5], [5.54, 1.73, 14.5], [1.73, 5.54, 14.5], [5.54, 5.54, 14.5], [1.73, 1.73, 14.5], [0.0, 0.0, 16.95], [3.64, -0.0, 17.07], [0.0, 3.64, 17.07], [3.64, 3.64, 17.19], [3.64, 3.64, 19.64], [1.9, 5.37, 19.64], [5.37, 1.9, 19.64], [1.9, 1.9, 19.64], [5.37, 5.37, 19.64], [3.63, 3.65, 22.11], [7.26, 3.68, 22.13], [3.62, 0.03, 22.15], [7.25, 0.03, 22.17], [7.24, 0.09, 24.59], [5.5, 1.8, 24.65], [1.72, 5.46, 24.75], [5.49, 5.83, 25.17], [1.68, 1.8, 24.7], [0.62, 7.28, 27.43], [7.16, 3.66, 27.07], [3.63, 7.27, 7.01], [3.63, 10.91, 6.82], [3.64, 10.91, 9.28], [1.91, 12.64, 9.3], [5.36, 9.17, 9.3], [1.91, 9.17, 9.3], [5.36, 12.64, 9.29], [3.64, 10.91, 11.74], [0.0, 10.91, 11.88], [3.64, 7.27, 11.93], [7.27, 7.27, 12.04], [-0.0, 7.27, 14.5], [5.54, 9.01, 14.5], [1.73, 12.82, 14.5], [5.54, 12.82, 14.5], [1.73, 9.01, 14.5], [-0.0, 7.27, 16.95], [3.64, 7.27, 17.07], [0.0, 10.91, 17.07], [3.64, 10.91, 17.19], [3.64, 10.91, 19.64], [1.9, 12.65, 19.64], [5.37, 9.18, 19.64], [1.9, 9.18, 19.64], [5.37, 12.65, 19.64], [3.66, 10.93, 22.13], [0.02, 10.8, 22.19], [3.66, 7.2, 22.16], [7.14, 7.26, 22.49], [0.14, 7.3, 24.93], [5.92, 9.21, 25.15], [2.14, 13.06, 25.43], [6.14, 12.69, 26.31], [1.95, 8.92, 24.57], [0.55, 15.2, 27.9], [3.37, 10.23, 27.17], [3.63, 14.55, 7.01], [3.63, 18.18, 6.82], [3.64, 18.18, 9.28], [1.91, 19.91, 9.3], [5.36, 16.45, 9.3], [1.91, 16.45, 9.3], [5.36, 19.91, 9.29], [3.64, 18.18, 11.74], [0.0, 18.18, 11.88], [3.64, 14.55, 11.93], [7.27, 14.55, 12.04], [-0.0, 14.55, 14.5], [5.54, 16.28, 14.5], [1.73, 20.09, 14.5], [5.54, 20.09, 14.5], [1.73, 16.28, 14.5], [-0.0, 14.55, 16.95], [3.64, 14.55, 17.07], [0.0, 18.19, 17.07], [3.64, 18.19, 17.19], [3.64, 18.19, 19.64], [1.9, 19.92, 19.64], [5.37, 16.45, 19.64], [1.9, 16.45, 19.64], [5.37, 19.92, 19.64], [3.63, 18.16, 22.12], [7.26, 18.13, 22.18], [3.6, 14.55, 22.31], [7.13, 14.15, 23.06], [0.24, 14.57, 25.44], [5.56, 16.03, 25.4], [1.72, 20.2, 24.68], [5.53, 20.16, 24.66], [1.75, 16.42, 24.89], [7.17, 0.1, 27.15], [0.05, 18.51, 26.98], [2.91, 18.62, 50.78], [7.16, 20.62, 50.05], [0.58, 17.21, 49.63], [5.71, 16.4, 47.74], [6.62, 13.09, 47.28], [5.69, 20.72, 46.64], [0.37, 19.61, 44.99], [6.69, 16.34, 44.4], [4.01, 18.54, 43.75], [2.01, 17.42, 42.17], [6.62, 19.62, 41.52], [5.66, 16.36, 40.93], [0.37, 15.31, 39.3], [6.69, 1.13, 38.71], [0.37, 19.7, 38.06], [5.65, 18.58, 36.48], [6.62, 15.32, 35.84], [2.02, 17.52, 35.25], [0.3, 0.01, 33.54], [6.67, 18.53, 33.17], [0.59, 15.44, 32.44], [5.55, 14.54, 31.08], [6.99, 0.72, 30.11], [5.5, 19.17, 30.0], [2.91, 7.71, 50.78], [7.16, 9.7, 50.05], [0.58, 6.3, 49.63], [5.71, 5.49, 47.74], [6.62, 2.18, 47.28], [5.69, 9.81, 46.64], [0.37, 8.7, 44.99], [6.69, 5.43, 44.4], [4.01, 7.63, 43.75], [2.01, 6.51, 42.17], [6.62, 8.71, 41.52], [5.66, 5.45, 40.93], [0.37, 4.4, 39.3], [6.69, 12.05, 38.71], [0.37, 8.79, 38.06], [5.65, 7.66, 36.48], [6.62, 4.41, 35.84], [2.02, 6.6, 35.25], [0.25, 10.99, 33.42], [6.7, 7.7, 33.1], [0.34, 4.53, 32.31], [5.35, 3.66, 30.68], [7.1, 12.18, 29.37], [5.69, 8.68, 29.83], [6.55, 2.25, 50.78], [3.52, 4.25, 50.05], [4.22, 0.85, 49.63], [2.07, 0.03, 47.74], [2.98, 18.54, 47.28], [2.06, 4.35, 46.64], [4.0, 3.24, 44.99], [3.05, 21.8, 44.4], [0.37, 2.18, 43.75], [5.65, 1.05, 42.17], [2.98, 3.25, 41.52], [2.02, 21.81, 40.93], [4.0, 20.77, 39.3], [3.05, 6.59, 38.71], [4.01, 3.34, 38.06], [2.01, 2.21, 36.48], [2.98, 20.78, 35.84], [5.66, 1.15, 35.25], [3.97, 5.55, 33.57], [3.02, 2.33, 32.91], [4.0, 20.62, 31.83], [1.55, 19.7, 30.75], [2.79, 5.92, 30.11], [2.68, 2.53, 29.45], [6.55, 13.16, 50.78], [3.52, 15.16, 50.05], [4.22, 11.76, 49.63], [2.07, 10.94, 47.74], [2.98, 7.63, 47.28], [2.06, 15.27, 46.64], [4.0, 14.16, 44.99], [3.05, 10.89, 44.4], [0.37, 13.09, 43.75], [5.65, 11.96, 42.17], [2.98, 14.17, 41.52], [2.02, 10.9, 40.93], [4.0, 9.86, 39.3], [3.05, 17.5, 38.71], [4.01, 14.25, 38.06], [2.01, 13.12, 36.48], [2.98, 9.87, 35.84], [5.66, 12.06, 35.25], [3.95, 16.38, 33.58], [3.08, 13.08, 32.99], [4.14, 9.77, 31.87], [1.59, 9.2, 30.76], [2.88, 16.38, 30.03], [3.25, 13.04, 29.54]], "relaxed_positions_A": [[3.63, 21.82, 7.01], [3.63, 3.63, 6.82], [3.64, 3.63, 9.28], [1.91, 5.37, 9.3], [5.36, 1.9, 9.3], [1.91, 1.9, 9.3], [5.36, 5.36, 9.29], [3.64, 3.64, 11.74], [0.0, 3.64, 11.88], [3.64, 21.82, 11.93], [7.27, 21.82, 12.04], [0.0, 0.0, 14.5], [5.54, 1.73, 14.5], [1.73, 5.54, 14.5], [5.54, 5.54, 14.5], [1.73, 1.73, 14.5], [0.0, 0.0, 16.95], [3.64, 0.0, 17.07], [0.0, 3.64, 17.07], [3.64, 3.64, 17.19], [3.64, 3.64, 19.64], [1.9, 5.37, 19.64], [5.37, 1.9, 19.64], [1.9, 1.9, 19.64], [5.37, 5.37, 19.64], [3.64, 3.65, 22.09], [7.25, 3.69, 22.18], [3.61, 0.03, 22.18], [7.24, 0.04, 22.16], [7.24, 0.09, 24.6], [5.49, 1.78, 24.63], [1.73, 5.47, 24.73], [5.51, 5.77, 25.01], [1.67, 1.81, 24.66], [0.51, 7.32, 27.33], [7.12, 3.68, 27.08], [3.63, 7.27, 7.01], [3.63, 10.91, 6.82], [3.64, 10.91, 9.28], [1.91, 12.64, 9.3], [5.36, 9.17, 9.3], [1.91, 9.17, 9.3], [5.36, 12.64, 9.29], [3.64, 10.91, 11.74], [0.0, 10.91, 11.88], [3.64, 7.27, 11.93], [7.27, 7.27, 12.04], [0.0, 7.27, 14.5], [5.54, 9.01, 14.5], [1.73, 12.82, 14.5], [5.54, 12.82, 14.5], [1.73, 9.01, 14.5], [0.0, 7.27, 16.95], [3.64, 7.27, 17.07], [0.0, 10.91, 17.07], [3.64, 10.91, 17.19], [3.64, 10.91, 19.64], [1.9, 12.65, 19.64], [5.37, 9.18, 19.64], [1.9, 9.18, 19.64], [5.37, 12.65, 19.64], [3.66, 10.93, 22.11], [0.02, 10.83, 22.24], [3.68, 7.22, 22.21], [7.2, 7.26, 22.41], [0.12, 7.3, 24.87], [5.82, 9.16, 25.01], [2.15, 13.07, 25.34], [6.16, 12.65, 26.21], [1.91, 8.95, 24.55], [0.53, 15.18, 27.83], [3.36, 10.24, 27.18], [3.63, 14.55, 7.01], [3.63, 18.18, 6.82], [3.64, 18.18, 9.28], [1.91, 19.91, 9.3], [5.36, 16.45, 9.3], [1.91, 16.45, 9.3], [5.36, 19.91, 9.29], [3.64, 18.18, 11.74], [0.0, 18.18, 11.88], [3.64, 14.55, 11.93], [7.27, 14.55, 12.04], [0.0, 14.55, 14.5], [5.54, 16.28, 14.5], [1.73, 20.09, 14.5], [5.54, 20.09, 14.5], [1.73, 16.28, 14.5], [0.0, 14.55, 16.95], [3.64, 14.55, 17.07], [0.0, 18.19, 17.07], [3.64, 18.19, 17.19], [3.64, 18.19, 19.64], [1.9, 19.92, 19.64], [5.37, 16.45, 19.64], [1.9, 16.45, 19.64], [5.37, 19.92, 19.64], [3.64, 18.17, 22.1], [7.25, 18.13, 22.22], [3.61, 14.55, 22.39], [7.15, 14.17, 23.0], [0.24, 14.56, 25.42], [5.56, 16.02, 25.33], [1.72, 20.2, 24.63], [5.54, 20.15, 24.64], [1.74, 16.43, 24.83], [7.21, 0.09, 27.11], [0.09, 18.48, 26.99], [2.93, 18.64, 50.78], [7.18, 20.63, 50.05], [0.59, 17.23, 49.63], [5.72, 16.42, 47.73], [6.64, 13.1, 47.28], [5.71, 20.74, 46.63], [0.38, 19.63, 44.98], [6.7, 16.36, 44.39], [4.02, 18.56, 43.74], [2.03, 17.43, 42.16], [6.63, 19.64, 41.52], [5.67, 16.37, 40.93], [0.38, 15.33, 39.3], [6.7, 1.15, 38.71], [0.39, 19.72, 38.06], [5.67, 18.59, 36.48], [6.63, 15.34, 35.83], [2.04, 17.53, 35.24], [0.27, -0.0, 33.5], [6.68, 18.5, 33.17], [0.6, 15.41, 32.45], [5.57, 14.53, 31.06], [6.97, 0.77, 30.1], [5.54, 19.29, 30.0], [2.93, 7.73, 50.78], [7.18, 9.72, 50.05], [0.59, 6.32, 49.63], [5.72, 5.5, 47.73], [6.64, 2.19, 47.28], [5.71, 9.83, 46.63], [0.38, 8.72, 44.98], [6.7, 5.45, 44.39], [4.02, 7.65, 43.74], [2.03, 6.52, 42.16], [6.63, 8.73, 41.52], [5.67, 5.46, 40.93], [0.38, 4.42, 39.3], [6.7, 12.06, 38.71], [0.39, 8.81, 38.06], [5.67, 7.68, 36.48], [6.63, 4.43, 35.83], [2.04, 6.62, 35.24], [0.21, 11.01, 33.36], [6.7, 7.7, 33.1], [0.36, 4.51, 32.36], [5.37, 3.65, 30.7], [7.08, 12.16, 29.42], [5.68, 8.69, 29.83], [6.57, 2.27, 50.78], [3.54, 4.26, 50.05], [4.23, 0.86, 49.63], [2.08, 0.05, 47.73], [3.0, 18.56, 47.28], [2.07, 4.37, 46.63], [4.02, 3.26, 44.98], [3.07, 21.81, 44.39], [0.39, 2.19, 43.74], [5.67, 1.07, 42.16], [2.99, 3.27, 41.52], [2.04, 21.83, 40.93], [4.02, 20.79, 39.3], [3.07, 6.61, 38.71], [4.02, 3.35, 38.06], [2.03, 2.23, 36.48], [2.99, 20.8, 35.83], [5.67, 1.16, 35.24], [4.0, 5.54, 33.61], [3.04, 2.33, 32.89], [4.02, 20.61, 31.86], [1.54, 19.75, 30.76], [2.81, 5.89, 30.27], [2.7, 2.52, 29.39], [6.57, 13.18, 50.78], [3.54, 15.18, 50.05], [4.23, 11.77, 49.63], [2.08, 10.96, 47.73], [3.0, 7.65, 47.28], [2.07, 15.28, 46.63], [4.02, 14.17, 44.98], [3.07, 10.9, 44.39], [0.39, 13.1, 43.74], [5.67, 11.98, 42.16], [2.99, 14.18, 41.52], [2.04, 10.92, 40.93], [4.02, 9.87, 39.3], [3.07, 17.52, 38.71], [4.02, 14.26, 38.06], [2.03, 13.14, 36.48], [2.99, 9.88, 35.83], [5.67, 12.08, 35.24], [3.95, 16.38, 33.58], [3.11, 13.07, 32.97], [4.08, 9.72, 31.84], [1.51, 9.18, 30.7], [2.91, 16.4, 30.12], [3.17, 13.05, 29.52]], "largest_force_eV_per_A": 0.031}, "notes_on_the_results": {"warnings": ["Cs₂SnCl₆'s bare levels, and so the dipole, are those of its partly filled plane, and may be far from a real surface's. So may the line-up, where the crystals hardly bond.", "The slab of BaTe₂ carries a field, by which its levels are put 0.32 eV lower at the interface than in its middle. The values are less sure for that.", "Alone, the slab of BaTe₂ has states deep in its gap, as a face that isn't fully reconstructed does. Its bare levels, the dipole and the work may therefore be far from a real surface's, and so may the line-up where the crystals hardly bond.", "In r²SCAN's narrower gaps the two crystals' bands overlap, so charge that passes between them may make the offsets too small.", "The joined cell has rearranged, moving an atom of Cs in Cs₂SnCl₆ by 3.4 Å and an atom of Ba in BaTe₂ by 1.4 Å, and another search could end elsewhere."]}, "run_times": ["structure search with the learned potential PET-MAD and D3 (204 atoms): 579 s on 16 vCPUs (AMD EPYC).", "r²SCAN+rVV10 potentials and edges of a bulk crystal in our DFT code, 2 runs (6 to 9 atoms): 6 to 13 s each on 16 vCPUs (AMD EPYC, Intel Xeon).", "HSE06 band edges of a bulk crystal in our DFT code, 2 runs (6 to 9 atoms): 10 to 25 s each on 16 vCPUs (AMD EPYC).", "r²SCAN+rVV10 relaxation of a slab in our DFT code, 3 runs (96 to 204 atoms): 112 to 1,209 s each on 16 vCPUs (Intel Xeon).", "r²SCAN+rVV10 single point of a slab in our DFT code (204 atoms): 443 s on 60 vCPUs (Intel Xeon).", "r²SCAN+rVV10 single point of a slab in our DFT code, 2 runs (96 to 108 atoms): 138 to 243 s each on 16 vCPUs (Intel Xeon)."]}